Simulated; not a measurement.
{"material": "P-3m1 TiSe₂(0001) on Fm-3m CaTe(100)", "family": "metals on semiconductors and insulators", "design": {"substrate": "CaTe", "film": "TiSe2", "fit": 1}, "method": "One abrupt interface between two stoichiometric slabs in vacuum, at 0 K, with the film strained to the substrate. Indices are on the axes of each space group's standard setting. Each crystal was relaxed beforehand in r²SCAN+rVV10 in VASP. The learned potential PET-MAD ranked its faces and endings, and with D3 chose the arrangement, and but for magnetic metals and some other magnets set the film's thinning and inner displacements and each slab's far face, which DFT holds as they are. r²SCAN+rVV10 in our DFT code (PAW, 480 eV, dipole correction) relaxed up to 6 Å on each side of the interface, and the same atoms of each slab alone, for up to three pairs of endings. The values are those of the pair with the highest work of separation less the cost of its two cuts, which is the potential's less what the bare slabs gain in DFT. Band edges are those of the unstrained bulk crystals in HSE06, plus any spin–orbit shift from r²SCAN in VASP, lined up by the atoms' potentials in each slab's middle, and followed to the interface along any field there.", "check_against_measurements": {"summary": "The barriers were compared with published measurements on 249 pairs, whatever face was measured and with a pair's two barriers related by its measured gap, and were 0.45 eV off for electrons and 0.53 for holes (root mean square), with the largest misses on wide gaps. Their differences between two substrates under one metal beat predicting none, though for electrons only narrowly without the gaps of over 5 eV, but those between two metals on one substrate didn't: they were 0.44 eV off against 0.38, though 70% of those measured at 0.2 eV or more had the right sign. The works were compared with those of 62 pairs, mostly from liquid drops on ceramics or glass and then raised by 28% (the median by which the solid metals' calculated surface energies exceed their liquids' measured surface tensions), and were 0.76 J/m² too high on average, most of all on nitrides, SiC and diamond, and their differences were worse than predicting none (1.04 against 0.54 J/m²). The dipole is unchecked. Where two metals' barriers were calculated to differ by 0.65 eV or more, the measured difference was typically a third of that, so a ranking of metals is the calculation's, and may not hold in real contacts. The 25 electron barriers that were calculated at 0.6 eV or less, with 1.5 eV or more for holes, were 0.5 eV too low on average. About a fifth of the library was added after this comparison: most of its magnets, ordered alloys and semimetals, every crystal of over 24 atoms, and those with Pr, Nd or a noble gas. Eleven electron barriers with those metals, seven of them Cr's, were then 0.77 eV off, or 0.43 without Cr on BN, which was 2.2 eV too low. Three more were stopped unfinished.", "properties": {"electron barrier": {"bar": "missed, with an error in a change of substrate of 0.63 eV, against a bar of 0.40 and 1.31 for predicting no change", "least_change_taken_as_resolved": "0.65 eV"}, "hole barrier": {"bar": "missed, with an error in a change of substrate of 0.80 eV, against a bar of 0.40 and 1.71 for predicting no change", "least_change_taken_as_resolved": "0.8 eV"}}, "failed": {"a barrier's change between two metals on one substrate": "an error of 0.44 eV, against a bar of 0.40 and 0.38 for predicting no change", "work of separation": "an error in a change of 1.04 J/m², against a bar of 0.45 and 0.54 for predicting no change"}}, "known_limit": "Against measurements of liquid metals on crystals with a gap, this method's works of separation did worse than predicting no change. They are those of ideal, clean faces, and can be many times the measured ones, above all on diamond, SiC and nitrides. Our DFT code often warns that a k-mesh, which is shifted off Γ, lacks the crystal's symmetry. For 107 bulk crystals with that warning, the HSE06 gaps were within 0.1 eV of VASP's. Its effect on the slabs is untested.", "warnings": ["Nothing tests how far the two crystals would react in time, or whether this interface could be grown. Other faces, endings or oxygen contents can give very different values."], "caution": "Some of these results are doubtful; see the notes after them.", "substrate": {"formula": "CaTe", "space_group": "Fm-3m", "lattice_lengths_A": [6.36, 6.36, 6.36], "face": "(100)", "cells_in_the_ending": 1, "outer_planes_before_relaxing": "CaTe, CaTe at 3.2 Å", "on_the_relaxed_bare_face": "each element's outermost atom lies at a depth of 0.0 Å for Te and 0.2 Å for Ca", "hse06_gap_eV": 2.02, "r2scan_rvv10_gap_without_spin_orbit_coupling_eV": 1.9, "spin_orbit_coupling_included": true, "bare_ionisation_energy_eV": 4.66, "bare_electron_affinity_eV": 2.64}, "film": {"formula": "TiSe2", "space_group": "P-3m1", "lattice_lengths_A": [3.546, 3.546, 6.074], "face": "(0001)", "cells_in_the_ending": 1, "outer_planes_before_relaxing": "Se, Ti at 1.5 Å", "on_the_relaxed_bare_face": "each element's outermost atom lies at a depth of 0.0 Å for Se and 1.5 Å for Ti", "note": "The lattice lengths are the unstrained crystal's, and the bare levels the strained film's.", "bare_work_function_eV": 5.55}, "fit": "9 cells of TiSe₂(0001) on 5 of CaTe(100), with [1-100] along [001], in 101.1 Å² and 114 atoms; the film is strained by +3.5% and −0.4% in the plane and −0.7% along its normal", "values": {"electron_barrier_eV": 2.08, "hole_barrier_eV": -0.05, "work_of_separation_J_per_m2": 0.34, "shortest_distance_across_A": 3.33, "interface_dipole_eV": 0.84}, "standard_errors": {"electron_barrier_eV": 0.2, "hole_barrier_eV": 0.2, "interface_dipole_eV": 0.2}, "definitions": {"electron_barrier_eV": "The substrate's conduction edge less the Fermi level.", "hole_barrier_eV": "The Fermi level less the substrate's valence edge.", "work_of_separation_J_per_m2": "The energy to part the interface into two relaxed slabs, with the film still strained.", "shortest_distance_across_A": "The shortest distance between an atom of the substrate and one of the film.", "interface_dipole_eV": "How far joining raises the film's levels against the substrate's, from where a common vacuum level puts them.", "standard_errors": "Rough allowances for tied endings, a field in a slab, charge in r²SCAN's bands or a semimetal's gap on the k-mesh. They aren't statistical, and leave out the method's own error."}, "search": ["the learned potential PET-MAD, with D3's dispersion, relaxed 32 placings, and has a work of separation of 0.47 J/m² for this one", "CaTe ends, before relaxing and in one cell of its face, in CaTe, CaTe at 3.2 Å", "TiSe₂ ends, before relaxing and in one cell of its face, in Se, Ti at 1.5 Å"], "other_endings": [], "bonding": "shortest distance across 3.33 Å (Se–Ca, the film's atom first); contacts within 1.17 times their covalent radii and 0.7 Å of both atoms' shortest: Se–Ca 3.0 per nm² at 3.33–3.46 Å", "structure": {"cell_A": [[4.497, 4.497, 0.0], [-13.491, 8.994, 0.0], [0.0, 0.0, 43.2]], "symbols": "Ca Te Ca Te Ca Te Ca Te Ca Te Ca Te Ca Te Ca Te Ca Te Ca Te Ca Te Ca Te Ca Te Ca Te Ca Te Ca Te Ca Te Ca Te Ca Te Ca Te Ca Te Ca Te Ca Te Ca Te Ca Te Ca Te Ca Te Ca Te Ca Te Ca Te Se Ti Se Se Ti Se Se Ti Se Se Ti Se Se Ti Se Se Ti Se Se Ti Se Se Ti Se Se Ti Se Se Ti Se Se Ti Se Se Ti Se Se Ti Se Se Ti Se Se Ti Se Se Ti Se Se Ti Se Se Ti Se", "substrate_atoms": 60, "positions_from_the_learned_potential_A": [[-6.74, 11.24, 7.75], [-8.99, 8.99, 7.58], [-8.99, 9.0, 10.79], [-6.74, 11.24, 10.84], [-6.75, 11.24, 13.99], [-8.99, 8.99, 13.99], [-8.99, 8.99, 17.17], [-6.75, 11.24, 17.17], [-6.75, 11.24, 20.37], [-9.0, 8.99, 20.34], [-8.98, 8.99, 23.62], [-6.75, 11.23, 23.45], [-2.24, 6.74, 7.75], [-4.49, 4.5, 7.58], [-4.49, 4.5, 10.79], [-2.25, 6.75, 10.84], [-2.25, 6.75, 13.99], [-4.5, 4.5, 13.99], [-4.5, 4.5, 17.17], [-2.25, 6.75, 17.17], [-2.25, 6.74, 20.37], [-4.5, 4.49, 20.34], [-4.5, 4.5, 23.6], [-2.27, 6.73, 23.45], [-6.74, 6.74, 7.75], [-4.49, 8.99, 7.58], [-4.49, 9.0, 10.79], [-6.74, 6.75, 10.84], [-6.75, 6.75, 13.99], [-4.5, 8.99, 13.99], [-4.5, 8.99, 17.17], [-6.75, 6.75, 17.17], [-6.74, 6.75, 20.37], [-4.49, 9.0, 20.34], [-4.48, 9.01, 23.6], [-6.73, 6.76, 23.46], [-11.24, 11.24, 7.75], [-13.49, 8.99, 7.58], [-13.48, 9.0, 10.79], [-11.24, 11.24, 10.84], [2.25, 2.25, 13.99], [0.0, 0.0, 13.99], [0.0, 0.0, 17.17], [2.25, 2.25, 17.17], [-11.24, 11.24, 20.37], [0.0, 0.0, 20.34], [0.01, 0.02, 23.62], [2.25, 2.25, 23.46], [-2.24, 2.25, 7.75], [0.0, 4.5, 7.58], [0.01, 4.5, 10.79], [-2.25, 2.25, 10.84], [-2.25, 2.25, 13.99], [0.0, 4.5, 13.99], [0.0, 4.5, 17.17], [-2.25, 2.25, 17.17], [-2.25, 2.25, 20.37], [0.0, 4.5, 20.34], [0.02, 4.5, 23.62], [-2.24, 2.26, 23.46], [-1.74, 2.1, 35.62], [3.24, 4.57, 34.12], [0.24, 1.58, 32.62], [-1.78, 2.06, 29.66], [3.2, 4.5, 28.18], [0.19, 1.52, 26.64], [-4.24, 4.59, 35.62], [-3.75, 2.57, 34.12], [-2.26, 4.07, 32.62], [-4.27, 4.57, 29.69], [-3.78, 2.54, 28.2], [-2.31, 4.07, 26.67], [-0.74, 5.59, 35.62], [-0.25, 3.57, 34.12], [1.24, 5.07, 32.62], [-0.77, 5.55, 29.67], [-0.32, 3.51, 28.14], [1.18, 5.03, 26.65], [-6.74, 7.09, 35.62], [-6.25, 5.07, 34.12], [-4.76, 6.57, 32.62], [-6.78, 7.06, 29.66], [-6.27, 5.03, 28.2], [-4.78, 6.52, 26.66], [-3.24, 8.09, 35.62], [-2.75, 6.07, 34.12], [-1.26, 7.57, 32.62], [-3.3, 8.07, 29.67], [-2.76, 6.06, 28.23], [-1.28, 7.56, 26.71], [-9.23, 9.59, 35.62], [-8.75, 7.57, 34.12], [-7.25, 9.07, 32.62], [-9.27, 9.55, 29.68], [-8.8, 7.52, 28.17], [-7.32, 9.04, 26.64], [-5.74, 10.59, 35.62], [-5.25, 8.57, 34.12], [-8.25, 5.57, 32.62], [-5.77, 10.54, 29.66], [-5.31, 8.5, 28.14], [-3.81, 10.02, 26.65], [1.76, 3.1, 35.62], [-11.25, 10.07, 34.12], [-9.75, 11.57, 32.62], [1.7, 3.07, 29.66], [-11.27, 10.04, 28.21], [-9.77, 11.53, 26.69], [-12.73, 8.59, 35.62], [-7.75, 11.07, 34.12], [-10.75, 8.07, 32.62], [-12.78, 8.57, 29.68], [-7.77, 11.04, 28.23], [-10.79, 8.06, 26.7]], "relaxed_positions_A": [[-6.74, 11.24, 7.75], [-8.99, 8.99, 7.58], [-8.99, 9.0, 10.79], [-6.74, 11.24, 10.84], [-6.75, 11.24, 13.99], [-8.99, 8.99, 13.99], [-8.99, 8.99, 17.17], [-6.75, 11.24, 17.17], [-6.74, 11.25, 20.34], [-8.99, 9.0, 20.35], [-8.97, 8.99, 23.54], [-6.74, 11.24, 23.48], [-2.24, 6.74, 7.75], [-4.49, 4.5, 7.58], [-4.49, 4.5, 10.79], [-2.25, 6.75, 10.84], [-2.25, 6.75, 13.99], [-4.5, 4.5, 13.99], [-4.5, 4.5, 17.17], [-2.25, 6.75, 17.17], [-2.24, 6.75, 20.34], [-4.49, 4.5, 20.35], [-4.5, 4.5, 23.53], [-2.25, 6.74, 23.48], [-6.74, 6.74, 7.75], [-4.49, 8.99, 7.58], [-4.49, 9.0, 10.79], [-6.74, 6.75, 10.84], [-6.75, 6.75, 13.99], [-4.5, 8.99, 13.99], [-4.5, 8.99, 17.17], [-6.75, 6.75, 17.17], [-6.74, 6.76, 20.35], [-4.49, 9.0, 20.35], [-4.47, 9.03, 23.55], [-6.72, 6.77, 23.48], [-11.24, 11.24, 7.75], [-13.49, 8.99, 7.58], [-13.48, 9.0, 10.79], [-11.24, 11.24, 10.84], [2.25, 2.25, 13.99], [0.0, 0.0, 13.99], [0.0, 0.0, 17.17], [2.25, 2.25, 17.17], [-11.24, 11.25, 20.34], [0.01, 0.01, 20.35], [0.0, 0.03, 23.54], [2.26, 2.25, 23.48], [-2.24, 2.25, 7.75], [0.0, 4.5, 7.58], [0.01, 4.5, 10.79], [-2.25, 2.25, 10.84], [-2.25, 2.25, 13.99], [0.0, 4.5, 13.99], [0.0, 4.5, 17.17], [-2.25, 2.25, 17.17], [-2.24, 2.25, 20.34], [0.01, 4.51, 20.35], [0.03, 4.51, 23.55], [-2.23, 2.27, 23.48], [-1.75, 2.09, 35.71], [3.23, 4.57, 34.22], [0.23, 1.57, 32.72], [-1.79, 2.04, 29.68], [3.19, 4.5, 28.18], [0.19, 1.51, 26.67], [-4.25, 4.59, 35.71], [-3.76, 2.57, 34.22], [-2.27, 4.07, 32.72], [-4.29, 4.55, 29.71], [-3.8, 2.53, 28.2], [-2.33, 4.05, 26.69], [-0.75, 5.59, 35.71], [-0.27, 3.57, 34.22], [1.23, 5.07, 32.72], [-0.78, 5.53, 29.69], [-0.33, 3.5, 28.18], [1.17, 5.02, 26.66], [-6.75, 7.09, 35.71], [-6.26, 5.07, 34.22], [-4.77, 6.57, 32.72], [-6.8, 7.04, 29.68], [-6.29, 5.01, 28.2], [-4.8, 6.51, 26.69], [-3.25, 8.09, 35.71], [-2.77, 6.06, 34.22], [-1.27, 7.57, 32.72], [-3.31, 8.06, 29.69], [-2.79, 6.03, 28.24], [-1.3, 7.53, 26.72], [-9.25, 9.58, 35.71], [-8.76, 7.56, 34.22], [-7.27, 9.06, 32.72], [-9.28, 9.54, 29.7], [-8.81, 7.52, 28.19], [-7.33, 9.03, 26.67], [-5.75, 10.58, 35.71], [-5.26, 8.56, 34.22], [-8.27, 5.57, 32.72], [-5.78, 10.53, 29.68], [-5.32, 8.49, 28.18], [-3.82, 10.01, 26.66], [1.75, 3.09, 35.71], [-11.26, 10.06, 34.22], [-9.77, 11.56, 32.72], [1.69, 3.06, 29.68], [-11.29, 10.02, 28.22], [-9.79, 11.52, 26.71], [-12.74, 8.59, 35.71], [-7.76, 11.06, 34.22], [-10.76, 8.06, 32.72], [-12.79, 8.56, 29.7], [-7.79, 11.03, 28.23], [-10.81, 8.04, 26.72]], "largest_force_eV_per_A": 0.062}, "notes_on_the_results": {"warnings": ["The Fermi level has reached r²SCAN's own valence band, whose carriers hold it back, so the barriers are less sure. The edges are read just behind the relaxed atoms.", "A negative barrier's size isn't reliable, since the edges were corrected after the charge had settled, and the k-mesh misses the band's extremum. It means that there is little or no barrier, and that the other is about the gap.", "TiSe₂ has few states at its Fermi level, which its faces, strain or doping can therefore move, and it's calculated without spin–orbit coupling."]}, "run_times": ["structure search with the learned potential PET-MAD and D3 (114 atoms): 105 s on 16 vCPUs (AMD EPYC).", "r²SCAN+rVV10 potentials and edges of a bulk crystal in our DFT code (2 atoms): 4 s on 16 vCPUs (AMD EPYC).", "HSE06 band edges of a bulk crystal in our DFT code (2 atoms): 4 s on 16 vCPUs (AMD EPYC).", "r²SCAN+rVV10 relaxation of a slab in our DFT code, 3 runs (54 to 114 atoms): 92 to 1,045 s each on 16 vCPUs (AMD EPYC, Intel Xeon).", "r²SCAN+rVV10 single point of a slab in our DFT code (114 atoms): 572 s on 60 vCPUs (Intel Xeon).", "r²SCAN+rVV10 single point of a slab in our DFT code, 2 runs (54 to 60 atoms): 91 to 499 s each on 16 vCPUs (AMD EPYC, Intel Xeon)."]}